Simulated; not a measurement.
{"formula": "SrIrF6", "space_group": "C2/m", "property": "Bader charges", "method": {"name": "r²SCAN, with Bader's analysis of the density", "program": "our DFT code", "known_error": "In our tests on over 100 crystals, our DFT code's and VASP's mean charges of an element differed by 0.01 e in the median, and by about 0.3 e at most, in perchlorates, where our DFT code's match a calculation with all the electrons."}, "notes": ["A Bader charge is not an oxidation state: in a salt it's usually smaller, and in an alloy it also counts how the atoms share the space.", "Our own script averages the atoms' charges, and gives any maximum of the density on a bond between two like atoms of a non-metal or metalloid to those atoms.", "The values leave out spin–orbit coupling.", "The remaining notes are on the crystal's structure and ground state.", "With spin–orbit coupling a gap in r²SCAN is usually too narrow, so it needn't be nearer the real one than the gap without.", "The magnetic orders were compared without spin–orbit coupling, which is strong on Ir, and can change which is lowest.", "r²SCAN can choose the wrong magnetic order, or give one to a crystal that really has none."], "caution": "The crystal's structure or ground state is in some doubt; see the notes after the results.", "structure": {"cell": {"a": 6.4, "b": 7.351, "c": 4.628, "beta": 101.79}, "sites": [["Sr", "2a", 0, 0, 0], ["Ir", "2d", 0, 0.5, 0.5], ["F", "4i", 0.204, 0, 0.5648], ["F", "8j", 0.1143, 0.321, 0.7926]], "relaxed_in": "r²SCAN", "starting_structure": "a guess, made by putting other elements into another crystal's structure, and relaxing or resizing it with learned potentials"}, "values": {"mean_charges_e": {"Sr": 1.78, "Ir": 2.16, "F": -0.66}, "mean_basin_volumes_Å3": {"Sr": 16.6, "Ir": 12.4, "F": 12.9}}, "ground_state": {"method": "r²SCAN", "program": "our DFT code", "energy_above_hull_meV_per_atom": 6, "magnetic_order": "ferromagnetic", "kind_of_order_is_decided_in_this_method": false}, "notes_on_the_results": {"notes": ["The remaining notes are on the crystal's structure and ground state.", "The crystal's relaxation began in space group R-3m with 8 atoms in the primitive cell, and didn't keep that symmetry.", "The crystal lies 6 meV per atom above another structure of this formula, one built by analogy with a form of BaIrF₆, in space group P-1.", "The magnetic order is undecided, since the lowest states are too close to rank with confidence.", "Without a U, the gap in r²SCAN of a compound with moments on an open d shell can be several times too narrow."]}, "run_times": {"this_property": ["Our DFT code, r²SCAN single point with Bader charges (8 atoms, 392 k-points, spin-polarised): 18 s on 16 vCPUs (AMD EPYC)."]}}